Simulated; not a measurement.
{"formula": "Mn2Pt8P", "space_group": "P4/mmm", "property": "magnetic ground state among collinear orders", "method": {"name": "r²SCAN", "program": "dft", "known_error": "On metals of V to Ni other than oxides and halides in our tests, it told rightly whether a magnet has a net moment or is an antiferromagnet in 82 of 96, made strong magnets' net moments 14% too large on average, and gave moments to 13 of 22 that have no magnetic order. Its competing phases and elements may have used any of our builds. Put on one zero, their energies agreed within 0.13 meV per atom in nine of ten, but about one magnetic run in fifty ended in another state."}, "notes": ["The moments are spins alone, and a site's is that within a sphere whose radius is about 0.4 of its atom's shortest bond.", "A label such as Pt1 counts that element's sites, in the structure's order.", "The values with spin–orbit coupling rest on a further run, with no atom moved and the spins started along c. All the others leave it out.", "The polarisation is averaged over about 0.1 eV.", "Moments that are too large can reverse the polarisation's sign, as they do in iron.", "In our tests r²SCAN made most magnetic metals' net moments too large, a few by over half. A weak moment can be several times too large, and even a large one may not be real."], "caution": "Some of these results are doubtful; see the notes after them.", "values": {"magnetic_order": "ferromagnetic", "kind_of_order_is_decided_in_this_method": true, "net_moment_μB_per_formula_unit": 9.64, "magnetisation_T": 0.68, "site_moments_μB": {"Mn": 4.12, "Pt1": 0.25, "Pt2": 0.26, "Pt3": 0.12}, "spin_polarisation_at_fermi_level_percent": 4, "with_spin_orbit": {"sizes_of_spin_moments_μB": {"Mn": 4.11, "Pt": {"from": 0.11, "to": 0.21}}, "net_spin_moment_μB_per_formula_unit": 9.35}, "without_it_on_the_same_k_points": {"sizes_of_spin_moments_μB": {"Mn": 4.13, "Pt": {"from": 0.11, "to": 0.24}}, "net_spin_moment_μB_per_formula_unit": 9.48}, "list_of_orders": [{"order": "parallel spins", "energy_meV_per_magnetic_atom": 0}, {"order": "spins opposed in none of the Mn–Mn pairs at 3.91 Å, none at 3.93 Å and all at 6.93 Å", "energy_meV_per_magnetic_atom": 22}, {"order": "spins opposed in half of the Mn–Mn pairs at 3.91 Å, all at 3.93 Å and all at 6.93 Å", "energy_meV_per_magnetic_atom": 46}, {"order": "spins opposed in 1/4 of the Mn–Mn pairs at 3.91 Å, none at 3.93 Å and none at 6.93 Å", "energy_meV_per_magnetic_atom": 47}, {"order": "spins opposed in all of the Mn–Mn pairs at 3.91 Å, none at 3.93 Å and all at 6.93 Å", "energy_meV_per_magnetic_atom": 72}]}, "structure": {"cell": {"a": 3.908, "c": 10.852}, "sites": [["Mn", "2g", 0, 0, 0.3191], ["Pt", "2e", 0, 0.5, 0.5], ["Pt", "2h", 0.5, 0.5, 0.3193], ["Pt", "4i", 0, 0.5, 0.1336], ["P", "1c", 0.5, 0.5, 0]], "relaxed_in": "r²SCAN", "starting_structure": "a guess, made by putting other elements into another crystal's structure, and relaxing or resizing it with learned potentials"}, "ground_state": {"method": "r²SCAN", "program": "dft", "energy_above_hull_meV_per_atom": 5}, "notes_on_the_results": {"notes": ["By their coarse meshes of k-points, the list's energies can be several meV off.", "This is the lowest state found from 13 collinear starts. The list's distances and energies, per Mn, are from rougher runs with fewer k-points, on the structure relaxed from parallel spins. With the full k-points, and relaxed only where that promised a gain, the best other state lies 24 meV per Mn higher. The list leaves out further states, from +50 up."]}}